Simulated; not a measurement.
{"property": "wetting of a surface by a metal: the energies of its first pseudomorphic layers", "metal": "Hf", "substrate": "bare TaC(100)", "series": ["Whole layers on bare TaC(100), by the metal", "Whole layers of Hf, by the substrate"], "slab": "The slab was cut from the bulk crystal, with 8 atomic layers. The lowest 2 are held at the bulk's places. Its cell has 16 atoms. ", "method": "Plane-wave PAW DFT, with a dipole correction, a 15×15 k-mesh and 0.15 eV of Gaussian smearing, from which the energies are extrapolated to none. r²SCAN+rVV10 (cutoff 450 eV) chose the structures. PBEsol (420 eV), rev-vdW-DF2 (420 eV) and RPBE (420 eV) relaxed those again wherever they give a value, with no wider search. All are on r²SCAN+rVV10's lattice. In the DFT code each final energy had a search for lower electronic states with collinear spins, which doesn't try every magnetic order. There is no spin–orbit, zero-point or thermal term, and no vibrations were calculated. The free atom is in each method's lowest state, which needn't be the real atom's.", "search": "Each layer has one atom in the face's smallest cell. It was relaxed from several symmetric places on each of the lowest stacks so far. Each method then relaxed the best again from a shifted start with no symmetry, while the other places may be saddles. The face's smallest cell allows nothing with a longer period, such as a slightly denser or looser layer, a dislocation, a ripple, or an alloy or antiferromagnetic order within a layer, any of which could lie lower. The clean face is unreconstructed too, which favours wetting where the real one reconstructs.", "definitions": "A layer's energy is the best stack's with it less the best without it, for each atom, over the unstrained bulk metal. If the first is negative, a whole layer is lower than large islands on this bare surface, so the metal wets it in equilibrium. If it's positive, this pseudomorphic layer alone doesn't wet.", "known_errors": "This method missed our own mark against measurements. In r²SCAN+rVV10 the first layer's sign gave the observed growth in 29 of 35 pairs, and wrongly said 'wets' in 1 and 'does not wet' in 5, while guessing that metals alone are wetted gets 29. Most of the latter misses are cobalt's. Real growth needn't be in equilibrium, and no nitride or carbide was among those pairs. On twelve of their own faces, metals' layers, which should be zero, were within 0.04 eV of it (about 1% of their cohesive energies). The smallest cell can hold a layer that isn't stable. ", "layers'_energies_over_the_bulk_metal_eV": {"layer 1": {"r²SCAN+rVV10": -0.12, "PBEsol": -0.11, "rev-vdW-DF2": -0.11, "RPBE": 0.02}, "layer 2": {"r²SCAN+rVV10": -0.17, "PBEsol": -0.16, "rev-vdW-DF2": -0.16, "RPBE": -0.14}, "layer 3": {"r²SCAN+rVV10": 0.13, "PBEsol": 0.05, "rev-vdW-DF2": 0.05, "RPBE": 0.09}}, "agreement_on_the_sign": {"layer 1": "too close to tell, as a value is within 0.04 eV of zero", "layer 2": "all 4 methods agree", "layer 3": "all 4 methods agree"}, "first_layer's_change_of_the_surface_energy_J_per_m2": {"r²SCAN+rVV10": -0.2, "PBEsol": -0.18, "rev-vdW-DF2": -0.18, "RPBE": 0.03}, "first_layer's_binding_against_free_atoms_eV": {"r²SCAN+rVV10": 6.81, "PBEsol": 7.17, "rev-vdW-DF2": 6.59, "RPBE": 5.87}, "free_atom's_unpaired_electrons": {"r²SCAN+rVV10": 2.0, "PBEsol": 2.0, "rev-vdW-DF2": 2.0, "RPBE": 2.0}, "bulk_metal_cohesive_energy_eV": {"r²SCAN+rVV10": 6.69, "PBEsol": 7.06, "rev-vdW-DF2": 6.48, "RPBE": 5.89}, "in_r²SCAN+rVV10": {"surface_cell_ang": [[2.62, -1.747], [1.747, 2.62]], "bulk_metal": "hcp, with a = 3.186 Å and c = 5.025 Å", "principal_strains_of_the_layers_percent": {"against fcc (100) at the same volume per atom": [0.0, 0.0]}, "clean_slab": {"work_function_eV": 3.68}, "with 1 layer": {"neighbours_beneath_from_the_first_layer_up": ["1 C at 2.19 Å, and straight above C at a depth of 2.19 Å"], "top_layer's_other_places_over_this_one_eV": {"1 Ta at 2.93 Å, and straight above Ta at a depth of 2.93 Å": 2.59}, "bader_charges_from_the_first_layer_up_e": [0.52], "Hirshfeld_moments_from_the_first_layer_up_muB": [0.74], "top_layer's_d_band_centre_within_-10_to_8_eV_of_the_Fermi_level_eV": 1.67, "work_function_eV": 4.07, "atoms_ang": ["Ta 0.000 0.000 2.000", "C 2.184 0.437 2.000", "C 0.000 0.000 4.227", "Ta 2.184 0.437 4.227", "Ta 0.000 0.000 6.442", "C 2.184 0.437 6.458", "C 0.000 0.000 8.650", "Ta 2.184 0.437 8.716", "Ta 0.000 0.000 10.887", "C 2.184 0.437 10.912", "C 0.000 0.000 13.136", "Ta 2.184 0.437 13.097", "Ta 0.000 0.000 15.395", "C 2.184 0.437 15.350", "Ta 2.184 0.437 17.520", "C 0.000 0.000 17.592", "Hf 0.000 0.000 19.778"]}, "with 2 layers": {"neighbours_beneath_from_the_first_layer_up": ["1 C at 2.28 Å, and straight above C at a depth of 2.28 Å", "4 Hf at 3.02 Å, and straight above Ta at a depth of 4.48 Å"], "Hirshfeld_moments_from_the_first_layer_up_muB": [0.04, -0.54], "top_layer's_d_band_centre_within_-10_to_8_eV_of_the_Fermi_level_eV": 1.77, "work_function_eV": 4.23, "atoms_ang": ["Ta 0.000 0.000 2.000", "C 2.184 0.437 2.000", "C 0.000 0.000 4.227", "Ta 2.184 0.437 4.227", "Ta 0.000 0.000 6.456", "C 2.184 0.437 6.455", "C 0.000 0.000 8.656", "Ta 2.184 0.437 8.714", "Ta 0.000 0.000 10.879", "C 2.184 0.437 10.926", "C 0.000 0.000 13.130", "Ta 2.184 0.437 13.128", "Ta 0.000 0.000 15.381", "C 2.184 0.437 15.350", "Ta 2.184 0.437 17.482", "C 0.000 0.000 17.645", "Hf 0.000 0.000 19.921", "Hf 2.184 0.437 21.959"]}, "with 3 layers": {"neighbours_beneath_from_the_first_layer_up": ["1 C at 2.26 Å, and straight above C at a depth of 2.26 Å", "4 Hf at 3.14 Å, and straight above Ta at a depth of 4.61 Å", "4 Hf at 3.04 Å, and straight above Hf at a depth of 4.28 Å"], "bader_charges_from_the_first_layer_up_e": [0.44, 0.32, -0.25], "Hirshfeld_moments_from_the_first_layer_up_muB": [-0.02, 0.0, -0.53], "top_layer's_d_band_centre_within_-10_to_8_eV_of_the_Fermi_level_eV": 1.75, "work_function_eV": 4.2, "atoms_ang": ["Ta 0.000 0.000 2.000", "C 2.184 0.437 2.000", "C 0.000 0.000 4.227", "Ta 2.184 0.437 4.227", "Ta 0.000 0.000 6.453", "C 2.184 0.437 6.454", "C 0.000 0.000 8.654", "Ta 2.184 0.437 8.712", "Ta 0.000 0.000 10.880", "C 2.184 0.437 10.920", "C 0.000 0.000 13.130", "Ta 2.184 0.437 13.118", "Ta 0.000 0.000 15.380", "C 2.184 0.436 15.351", "Ta 2.184 0.436 17.492", "C 0.000 0.000 17.627", "Hf 0.000 0.000 19.890", "Hf 2.184 0.437 22.102", "Hf 4.367 0.874 24.169"]}}, "run_times": ["r²SCAN+rVV10 relaxation of a clean slab (16 atoms): 367 s on 16 vCPUs (Intel Xeon).", "r²SCAN+rVV10 relaxation of whole layers, with the search for lower states, in the DFT code, 7 runs (17 to 19 atoms): 276 to 1,939 s each on 16 vCPUs (AMD EPYC, Intel Xeon).", "r²SCAN+rVV10 relaxation of whole layers from a shifted start, with no symmetry, in the DFT code, 7 runs (17 to 19 atoms): 192 to 1,127 s each on 16 vCPUs (AMD EPYC, Intel Xeon).", "PBEsol relaxation of a clean slab (16 atoms): 26 s on 16 vCPUs (Intel Xeon).", "PBEsol relaxation of whole layers, with the search for lower states, in the DFT code, 3 runs (17 to 19 atoms): 90 to 472 s each on 16 vCPUs (AMD EPYC, Intel Xeon).", "PBEsol relaxation of whole layers from a shifted start, with no symmetry, in the DFT code, 3 runs (17 to 19 atoms): 134 to 201 s each on 16 vCPUs (AMD EPYC).", "rev-vdW-DF2 relaxation of a clean slab (16 atoms): 38 s on 16 vCPUs (Intel Xeon).", "rev-vdW-DF2 relaxation of whole layers, with the search for lower states, in the DFT code, 3 runs (17 to 19 atoms): 113 to 770 s each on 16 vCPUs (AMD EPYC, Intel Xeon).", "rev-vdW-DF2 relaxation of whole layers from a shifted start, with no symmetry, in the DFT code, 3 runs (17 to 19 atoms): 289 to 493 s each on 16 vCPUs (AMD EPYC, Intel Xeon).", "RPBE relaxation of a clean slab (16 atoms): 18 s on 16 vCPUs (AMD EPYC).", "RPBE relaxation of whole layers, with the search for lower states, in the DFT code, 3 runs (17 to 19 atoms): 88 to 984 s each on 16 vCPUs (AMD EPYC, Intel Xeon).", "RPBE relaxation of whole layers from a shifted start, with no symmetry, in the DFT code, 3 runs (17 to 19 atoms): 153 to 378 s each on 16 vCPUs (AMD EPYC, Intel Xeon).", "r²SCAN+rVV10 single point of a clean slab, with the search for lower states, in the DFT code (16 atoms): 154 s on 16 vCPUs (AMD EPYC).", "r²SCAN+rVV10 states of a free atom in the DFT code (1 atoms): 61 s on 8 vCPUs (AMD EPYC).", "r²SCAN+rVV10 relaxation of a bulk metal in the DFT code (2 atoms): 16 s on 8 vCPUs (AMD EPYC).", "PBEsol single point of a clean slab, with the search for lower states, in the DFT code (16 atoms): 288 s on 16 vCPUs (Intel Xeon).", "PBEsol states of a free atom in the DFT code (1 atoms): 22 s on 8 vCPUs (AMD EPYC).", "PBEsol relaxation of a bulk metal in the DFT code (2 atoms): 10 s on 8 vCPUs (AMD EPYC).", "rev-vdW-DF2 single point of a clean slab, with the search for lower states, in the DFT code (16 atoms): 115 s on 16 vCPUs (AMD EPYC).", "rev-vdW-DF2 states of a free atom in the DFT code (1 atoms): 70 s on 8 vCPUs (Intel Xeon).", "rev-vdW-DF2 relaxation of a bulk metal in the DFT code (2 atoms): 12 s on 8 vCPUs (AMD EPYC).", "RPBE single point of a clean slab, with the search for lower states, in the DFT code (16 atoms): 131 s on 16 vCPUs (AMD EPYC).", "RPBE states of a free atom in the DFT code (1 atoms): 27 s on 8 vCPUs (AMD EPYC).", "RPBE relaxation of a bulk metal in the DFT code (2 atoms): 22 s on 8 vCPUs (AMD EPYC)."]}